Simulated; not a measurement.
{"formula": "Zr5Ru6Ga", "space_group": "Immm", "property": "Bader charges", "method": {"name": "r²SCAN, with Bader's analysis of the density", "program": "our DFT code", "known_error": "In our tests on over 100 crystals, our DFT code's and VASP's mean charges of an element differed by 0.01 e in the median, and by about 0.3 e at most, in perchlorates, where our DFT code's match a calculation with all the electrons."}, "notes": ["Sites are numbered by element in the order of the structure's list, and are given only where an element's atoms differ by 0.05 e or more.", "A Bader charge is not an oxidation state: in a salt it's usually smaller, and in an alloy it also counts how the atoms share the space.", "Our own script averages the atoms' charges, and gives any maximum of the density on a bond between two like atoms of a non-metal or metalloid to those atoms.", "Electrons between the atoms, as in an electride, count as an atom's unless the density has a maximum there."], "structure": {"cell": {"a": 4.541, "b": 6.46, "c": 13.654}, "sites": [["Zr", "2a", 0, 0, 0], ["Zr", "4i", 0, 0, 0.3431], ["Zr", "4j", 0.5, 0, 0.1695], ["Ru", "4h", 0, 0.254, 0.5], ["Ru", "8l", 0, 0.2495, 0.1666], ["Ga", "2d", 0.5, 0, 0.5]], "relaxed_in": "r²SCAN", "starting_structure": "a guess, made by putting other elements into another crystal's structure, and relaxing or resizing it with learned potentials"}, "values": {"mean_charges_e": {"Zr": 1.58, "Ru": -1.34, "Ga": 0.17}, "charges_of_unlike_sites_e": {"Ru1": -1.28, "Ru2": -1.37}, "mean_basin_volumes_Å3": {"Zr": 12.7, "Ru": 20.5, "Ga": 14.1}}, "ground_state": {"method": "r²SCAN", "program": "our DFT code", "energy_above_hull_meV_per_atom": 0, "magnetic_order": "none"}, "run_times": {"this_property": ["Our DFT code, r²SCAN single point with Bader charges (12 atoms, 480 k-points): 14 s on 16 vCPUs (AMD EPYC)."]}}